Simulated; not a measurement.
{"property": "ideal tensile strength", "host": "NaCl", "host_structure": "rock-salt", "load": "tension along [1 1 0]", "series": ["Ideal strengths of rock-salt NaCl", "The ideal strength of rock-salt crystals in tension along [1 1 0]"], "definition": "The crystal is stretched along [1 1 0], which is z, with its atoms and the other five stresses relaxed. The x axis is along [0 0 1]. The ideal strength is the first peak of the true stress against the engineering strain, along a path that keeps the cell's periodicity and the symmetry that the load leaves. It is an upper bound for a crystal with no defects, and real ones usually fail far below it.", "method": "r²SCAN, PBEsol and RPBE each relaxed the crystal and followed its own path, in VASP 6.6.1 (a patched build), in a cell of 2 atoms with 512 k-points and Gaussian smearing of 0.07 eV. All values are from plane waves to 600 eV and the PAW datasets Na_pv and Cl_h. Stresses were corrected for the basis's Pulay stress. An optimiser of ours relaxed whatever the load's symmetry leaves free, until what was left should change the stress by about 1% or 0.02 GPa, though a point, even the peak, can be some 6% high where the crystal is about to give way. The highest point was then nudged, within that symmetry, and relaxed again more tightly. A fall of under 2% or 0.03 GPa isn't counted as a peak. The peak is the highest calculated point, so its strain can be off by half a step, and its stress can be about 2% low. HSE06 is a single point at r²SCAN's peak, on 125 k-points. Its stress is the slope of its energy along that path, with r²SCAN's change to the finer mesh added, so it only estimates its own peak. The runs had no spin. r²SCAN's path was tested near its highest stress, and further back if it was unstable there. The test took the phonons by finite displacements (Phonopy), at the 16 wavevectors of a supercell of 32 atoms with 16 k-points, and long waves in every direction from the elastic constants under that stress. It misses instabilities at other wavevectors, and any that has healed by that strain. Wavevectors are in the conventional cell's reciprocal vectors. A long wave's stiffness isn't given where a phonon at Γ is imaginary. Gaps are those on the k-mesh. There is no spin–orbit coupling, zero-point motion or temperature.", "known_errors": "On the cases calculated so far, the main method missed its check against published measurements, most of them taken from abstracts or at second hand: the limit in tension should be at least the strength of the best whiskers, nanowires and sheets, and was 2.4 times that at the median of 31 axes. But it was over 10% below in 5, mostly fcc metals along [1 1 0], whose measurements are themselves doubtful. Over all, the order was right in 84% of the pairs whose measurements differ by over 30%. In a sample of cases, a finer k-mesh with less smearing moved most peaks by under 1%, but several metals' by up to 7%. Where a curve pauses, the mesh can also decide whether that pause counts as the first peak, and so change the value severalfold. Single points in a second code, our DFT code, on the same structures gave most peak stresses within 2%, and all over 1 GPa within 6%. Where PBEsol's peak was estimated in the same way as HSE06's, as a test, it missed that functional's own by 1% at the median, but by over 10% in a few cases.", "peak_stress_GPa": {"r2SCAN": 5.75, "PBEsol": 5.23, "RPBE": 3.5, "HSE06": 4.93}, "agreement": "The methods span 2.25 GPa, or 46% of their mean size.", "strain_at_the_peak_percent": {"r2SCAN": 30.0, "PBEsol": 30.0, "RPBE": 25.0}, "how_the_path_ends": {"r2SCAN, PBEsol and RPBE": "The stress passes through a smooth peak."}, "earlier_instability": "In r²SCAN the path becomes unstable at about 21.0% strain and 5.22 GPa, which is 91% of its highest stress, by a soft phonon at Γ. Beyond that the crystal would leave this path. It may fail there, or turn into a less symmetric form that carries more, which wasn't followed.", "peak_stress_over_modulus_under_this_load_r2SCAN": 0.142, "unstrained_crystal": {"space_group": "Fm-3m (225)", "conventional_cell_to_which_the_indices_refer": {"r2SCAN": {"a_ang": 5.597}, "PBEsol": {"a_ang": 5.61}, "RPBE": {"a_ang": 5.849}}, "modulus_under_this_load_from_the_elastic_constants_r2SCAN_GPa": 41, "the_same_from_a_parabola_through_the_path's_first_three_points_r2SCAN_GPa": 39, "structure_r2SCAN": {"cell_ang": [[2.799, -1.979, 1.979], [2.799, 1.979, 1.979], [0.0, 0.0, 3.958]], "atoms_ang": ["Na 0.000 0.000 0.000", "Cl 2.799 0.000 3.958"]}}, "path_r2SCAN": {"columns": ["strain_percent", "stress_GPa", "energy_meV_per_atom", "volume_change_percent", "strain_along_x_percent", "strain_along_y_percent", "the_Na–Cl_bond_that_stretches_most_ang", "gap_eV"], "rows": ["0.0 | 0.0 | 0.0 | 0.0 | 0.0 | 0.0 | 2.799 | 6.02", "1.0 | 0.38 | 0.3 | 0.4 | -0.1 | -0.4 | 2.807 | 5.97", "2.5 | 0.93 | 1.8 | 1.2 | -0.3 | -0.9 | 2.821 | 5.89", "5.0 | 1.76 | 6.5 | 2.5 | -0.6 | -1.7 | 2.846 | 5.76", "7.5 | 2.56 | 13.8 | 3.7 | -1.0 | -2.5 | 2.871 | 5.62", "10.0 | 3.24 | 23.5 | 5.0 | -1.5 | -3.2 | 2.9 | 5.49", "12.5 | 3.83 | 35.2 | 6.4 | -1.9 | -3.5 | 2.933 | 5.36", "15.0 | 4.36 | 48.6 | 8.1 | -2.3 | -3.8 | 2.967 | 5.23", "17.5 | 4.79 | 63.4 | 9.5 | -2.8 | -4.1 | 3.002 | 5.11", "18.1 | 4.88 | 67.2 | 10.0 | -2.9 | -4.1 | 3.011 | 5.08", "18.8 | 4.97 | 71.2 | 10.4 | -3.0 | -4.1 | 3.02 | 5.06", "20.0 | 5.12 | 79.3 | 11.3 | -3.3 | -4.1 | 3.04 | 5.0", "22.5 | 5.37 | 96.1 | 13.0 | -3.7 | -4.2 | 3.078 | 4.9", "25.0 | 5.59 | 113.5 | 14.8 | -4.1 | -4.2 | 3.117 | 4.8", "25.6 | 5.63 | 117.9 | 15.4 | -4.2 | -4.1 | 3.128 | 4.77", "26.2 | 5.66 | 122.4 | 15.9 | -4.3 | -4.1 | 3.138 | 4.75", "27.5 | 5.7 | 131.4 | 16.9 | -4.5 | -4.0 | 3.159 | 4.71", "28.1 | 5.72 | 135.9 | 17.4 | -4.6 | -3.9 | 3.169 | 4.69", "28.7 | 5.73 | 140.5 | 18.0 | -4.7 | -3.9 | 3.18 | 4.66", "30.0 | 5.75 | 149.6 | 19.0 | -4.9 | -3.8 | 3.201 | 4.62", "32.5 | 5.74 | 167.7 | 21.2 | -5.3 | -3.4 | 3.245 | 4.56", "35.0 | 5.7 | 185.7 | 23.6 | -5.5 | -3.1 | 3.289 | 4.49", "37.5 | 5.59 | 203.6 | 26.0 | -5.9 | -2.6 | 3.334 | 4.43"]}, "tests_of_stability_r2SCAN": {"columns": ["strain_percent", "lowest_phonon", "stiffness_of_the_softest_long_wave_GPa"], "rows": ["18.1 | 1.76 THz at q = (0.5, -0.5, 0) | 3.3", "20.0 | 1.02 THz at Γ | 2.4", "22.5 | 1.21i THz at Γ | –", "25.0 | 2.00i THz at Γ | –"]}, "path_PBEsol_strain_percent_and_stress_GPa": "0.0 0.0; 1.0 0.35; 2.5 0.81; 5.0 1.58; 7.5 2.27; 10.0 2.89; 12.5 3.44; 15.0 3.92; 17.5 4.31; 20.0 4.65; 22.5 4.9; 25.0 5.08; 27.5 5.18; 30.0 5.23; 32.5 5.23; 35.0 5.18; 37.5 5.09", "path_RPBE_strain_percent_and_stress_GPa": "0.0 0.0; 1.0 0.3; 2.5 0.71; 5.0 1.34; 7.5 1.86; 10.0 2.32; 12.5 2.68; 15.0 2.98; 15.6 3.05; 16.2 3.1; 16.9 3.16; 17.5 3.21; 18.1 3.26; 18.8 3.29; 19.4 3.32; 20.0 3.37; 20.6 3.39; 21.2 3.42; 21.9 3.43; 22.5 3.46; 23.1 3.47; 23.8 3.48; 24.4 3.49; 25.0 3.5; 27.5 3.49; 30.0 3.43; 32.5 3.37", "at_the_highest_stress_r2SCAN": {"space_group": "Immm (71)", "stresses_xx_yy_zz_yz_xz_xy_GPa_tension_positive": [0.0, 0.0, 5.75, 0.0, 0.0, 0.0], "bonds_in_the_cell_with_their_lengths_unstrained_and_here_ang": ["4 Na–Cl: 2.80 to 3.20", "2 Na–Cl: 2.80 to 2.66"], "structure": {"cell_ang": [[2.662, -1.904, 2.573], [2.662, 1.904, 2.573], [0.0, 0.0, 5.145]], "atoms_ang": ["Na 0.000 0.000 0.000", "Cl 2.662 0.000 5.145"]}}, "gaps_there_on_HSE06's_mesh_eV": {"HSE06": 5.21, "r2SCAN": 4.62}, "run_times": ["r²SCAN relaxation of the crystal, in VASP (2 atoms): 82 s on 16 vCPUs (AMD EPYC).", "r²SCAN relaxations along the path, in VASP (2 atoms): 822 s on 16 vCPUs (AMD EPYC).", "HSE06 single point at the peak, in VASP (2 atoms): 102 s on 32 vCPUs (AMD EPYC).", "r²SCAN single point at the peak, in VASP (2 atoms): 22 s on 16 vCPUs (AMD EPYC).", "r²SCAN phonons and stiffness of the unstrained crystal, in VASP (32 atoms): 455 s on 32 vCPUs (Intel Xeon).", "r²SCAN phonons and stiffness of the strained crystal, in VASP, 4 runs (32 atoms): 425 to 605 s each on 32 vCPUs (AMD EPYC, Intel Xeon).", "PBEsol relaxation of the crystal, in VASP (2 atoms): 8 s on 16 vCPUs (AMD EPYC).", "PBEsol relaxations along the path, in VASP (2 atoms): 140 s on 16 vCPUs (AMD EPYC).", "RPBE relaxation of the crystal, in VASP (2 atoms): 15 s on 16 vCPUs (AMD EPYC).", "RPBE relaxations along the path, in VASP (2 atoms): 181 s on 16 vCPUs (AMD EPYC)."]}